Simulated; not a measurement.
{"property": "how strain changes a point defect's energies", "host": "wurtzite AlN", "formula": "AlN", "defect": "Ta on a site of Al", "symbol": "Ta_Al", "method": "Plane-wave PAW DFT, in a supercell of 300 sites with one k-point at Γ, Gaussian smearing of 0.01 eV and no symmetry, at 0 K and without vibrations, dispersion or spin–orbit coupling. Each charge starts from its own lowest site, structure and spin, which a search of many sites, rebonded shapes and random moves had found in r²SCAN and HSE06, without strain. HSE06 relaxed the atoms to 0.005 eV/Å without strain, and to 0.01 at each strain of the series. DD-r²SCAN and r²SCAN each moved the atoms again, without strain. Each method has its own lattice and elastic constants, and its cutoff's middle is 510 eV in HSE06, 570 eV in DD-r²SCAN and 570 eV in r²SCAN. DD-r²SCAN is a dielectric-dependent global hybrid on r²SCAN, whose 23.6% of exact exchange is the inverse of r²SCAN's optical permittivity. G₀W₀ gives only the slope of the host's gap, on r²SCAN's orbitals and lattice and among 6×6×2 k-points, and warned that its gap or screening isn't converged. Each relaxed cell was searched for lower electronic states, with an open shell's net spin held. A strained one starts from the unstrained structure and magnetic order, so another form may come lower under strain. Dipoles come from the stress less the perfect supercell's, averaged over the defect's own symmetry. Charged formation energies have Kumagai and Oba's correction, with r²SCAN's static permittivity and its slope in the strain. Their dipoles take the band edge's own slope, in place of the program's estimated offset.", "known_error": "Against measurements, and as a share of their mean size, HSE06 missed the volumes of 12 dopants in Si, Ge, GaAs and diamond by 20% on average, the pressure shifts of 16 levels in Si, Ge, GaAs and InP by 19%, and the traceless dipoles of 6 defects in Si and diamond by 26%, with every clear sign right. Most of those levels' shifts are largely the band's own. No other host was checked, and so no oxide or nitride.", "definitions": "Strain and stress are positive in tension. The conventional cell's a lies along x and its b in the plane of x and y, and tensors are listed as xx, yy, zz, yz, xz and xy. The elastic dipole is minus the formation energy's slope in the strain, with the atoms' chemical potentials fixed. The relaxation volume is that energy's slope in the pressure, where 1 Å³ is 6.24 meV/GPa. It's the crystal's change of volume at a fixed number of sites. An atom's listed neighbours are only its nearest, and may leave out bonds that are over about a tenth longer. A charged defect's values depend on where its electrons go, and have the Fermi level tied to the valence band's top unless they name the conduction band. Where a strain splits either edge, dipoles and slopes take its mean, while the series takes the highest valence state and the lowest conduction one. Under biaxial strain the crystal is a film on the named plane with a free face, and under uniaxial stress a bar along the named direction with free sides, both by linear elasticity. Slopes are for the printed orientation under each equivalent plane or direction. The series takes at each sign the one that lowers the energy most, as if the defect could turn. Each charge is oriented and turned by itself, so the difference of two charges' printed slopes needn't be a level's. The values hold only for the printed form and its copies under the host's symmetry. Any form on an unlike site or along an unlike bond (basal instead of along c, or the reverse) wasn't strained, though it can lie close in energy and have slopes of the other sign.", "notes": ["By the search it can also take the charge -1, at which it wasn't strained."], "host_crystal": {"space_group": "P6_3mc", "a_b_c_Å": {"HSE06": [3.105, 3.105, 4.968], "DD-r²SCAN": [3.094, 3.094, 4.951], "r²SCAN": [3.107, 3.107, 4.979]}, "volume_per_atom_Å3": {"HSE06": 10.37, "DD-r²SCAN": 10.26, "r²SCAN": 10.41}, "bulk_modulus_GPa": {"HSE06": 212, "DD-r²SCAN": 220, "r²SCAN": 210}, "elastic_constants_in_HSE06_GPa": {"C11": 406, "C12": 140, "C13": 110, "C33": 381, "C44": 123, "C66": 133}, "band_gap_eV": {"HSE06": 5.62, "DD-r²SCAN": 6.79, "r²SCAN": 4.91}, "gap_under_pressure_meV_per_GPa": {"HSE06": 43.7, "DD-r²SCAN": 43.8, "r²SCAN": 42.1, "G₀W₀": 47.5}, "dipole_to_add_per_unit_charge_for_the_conduction_band_in_HSE06_eV": [12.2, 12.2, 4.4, 0.0, 0.0, 0.0]}, "states": [{"charge": 2, "net_spin_μB": 0, "structure_in_HSE06": {"point_group_within_0.1_Å": "3m", "in_words": "One Ta has 4 N at 1.93 to 1.94 Å, and lies on a site of Al, which in the perfect crystal has 4 neighbours at a mean 1.89 Å.", "nearest_atoms_Å": ["Ta 0.00 0.00 0.00", "N 1.61 0.93 -0.54", "N 0.00 -1.85 -0.54", "N -1.61 0.93 -0.54", "N 0.00 0.00 1.94"]}, "Bader_charges_and_volumes_in_HSE06": "Ta +2.60 e and 10.7 Å³; the perfect host's Al +2.48 e and 3.7 Å³; the perfect host's N -2.48 e and 17.0 Å³", "elastic_dipole_eV": {"HSE06": [3.7, 3.7, 16.4, 0.0, 0.0, 0.0], "DD-r²SCAN": [3.9, 3.9, 16.8, 0.0, 0.0, 0.0], "r²SCAN": [3.9, 3.9, 17.0, 0.0, 0.0, 0.0]}, "relaxation_volume_Å3": {"HSE06": 6.4, "DD-r²SCAN": 6.4, "r²SCAN": 6.7}, "relaxation_volume_with_the_Fermi_level_at_the_conduction_band_Å3": {"HSE06": 20.4, "DD-r²SCAN": 20.4, "r²SCAN": 20.2}, "slopes_of_the_formation_energy": {"meV_per_%_of_biaxial_strain": {"(0 0 1)": {"HSE06": 21, "DD-r²SCAN": 17, "r²SCAN": 17}}, "meV_per_%_of_strain_under_uniaxial_stress": {"[1 0 0], [1 1 0], [0 1 0]": {"HSE06": 7, "DD-r²SCAN": 6, "r²SCAN": 6}}}}, {"charge": 1, "net_spin_μB": 1, "structure_in_HSE06": {"point_group_within_0.04_Å": "m", "in_words": "One Ta has 4 N at 1.96 to 2.08 Å, and lies 0.20 Å from a site of Al, which in the perfect crystal has 4 neighbours at a mean 1.89 Å. The largest moments, in μB, are 0.66 on Ta.", "nearest_atoms_Å": ["Ta 0.00 0.00 0.00", "N 1.61 1.03 -0.43", "N -0.09 -1.92 -0.43", "N -1.72 0.99 -0.44", "N -0.04 0.02 2.08"]}, "Bader_charges_and_volumes_in_HSE06": "Ta +2.25 e and 12.1 Å³", "elastic_dipole_eV": {"HSE06": [7.0, 8.5, 9.1, -0.2, 0.3, 1.3], "DD-r²SCAN": [7.5, 9.1, 9.5, -0.2, 0.4, 1.4], "r²SCAN": [7.0, 8.6, 9.6, -0.3, 0.5, 1.3]}, "relaxation_volume_Å3": {"HSE06": 6.3, "DD-r²SCAN": 6.4, "r²SCAN": 6.5}, "relaxation_volume_with_the_Fermi_level_at_the_conduction_band_Å3": {"HSE06": 13.3, "DD-r²SCAN": 13.4, "r²SCAN": 13.2}, "slopes_of_the_formation_energy": {"meV_per_%_of_biaxial_strain": {"(0 0 1)": {"HSE06": -103, "DD-r²SCAN": -113, "r²SCAN": -103}}, "meV_per_%_of_strain_under_uniaxial_stress": {"[1 0 0], [0 1 0]": {"HSE06": -27, "DD-r²SCAN": -30, "r²SCAN": -27}, "[1 1 0]": {"HSE06": -56, "DD-r²SCAN": -61, "r²SCAN": -57}}}}, {"charge": 0, "net_spin_μB": 2, "structure_in_HSE06": {"point_group_within_0.04_Å": "3m", "in_words": "One Ta has 3 N at 2.04 Å, 1 N at 2.21 Å and 3 Al at 2.88 Å, and lies 0.32 Å from a site of Al, which in the perfect crystal has 4 neighbours at a mean 1.89 Å. The largest moments, in μB, are 1.26 on Ta.", "nearest_atoms_Å": ["Ta 0.00 0.00 0.00", "N 1.75 1.01 -0.32", "N 0.00 -2.02 -0.32", "N -1.75 1.01 -0.32", "N 0.00 0.00 2.21", "Al 1.62 0.93 -2.20", "Al 0.00 -1.87 -2.20", "Al -1.62 0.93 -2.20"]}, "Bader_charges_and_volumes_in_HSE06": "Ta +1.87 e and 13.6 Å³", "elastic_dipole_eV": {"HSE06": [12.7, 12.7, 3.7, 0.0, 0.0, 0.0], "DD-r²SCAN": [13.7, 13.7, 4.1, 0.0, 0.0, 0.0], "r²SCAN": [12.7, 12.7, 3.8, 0.0, 0.0, 0.0]}, "relaxation_volume_Å3": {"HSE06": 7.0, "DD-r²SCAN": 7.3, "r²SCAN": 7.1}, "slopes_of_the_formation_energy": {"meV_per_%_of_biaxial_strain": {"(0 0 1)": {"HSE06": -231, "DD-r²SCAN": -251, "r²SCAN": -232}}, "meV_per_%_of_strain_under_uniaxial_stress": {"[1 0 0], [1 1 0], [0 1 0]": {"HSE06": -82, "DD-r²SCAN": -89, "r²SCAN": -83}}}}], "levels": [{"transition": "(+2/+1)", "above_the_valence_band_eV": {"HSE06": 3.33, "DD-r²SCAN": 3.79, "r²SCAN": 2.84}, "growth_of_its_distance_from_the_valence_band_meV_per_GPa": {"HSE06": -1, "DD-r²SCAN": 0, "r²SCAN": -1}, "growth_of_its_distance_from_the_conduction_band_meV_per_GPa": {"HSE06": 45, "DD-r²SCAN": 44, "r²SCAN": 44}}, {"transition": "(+1/0)", "above_the_valence_band_eV": {"HSE06": 4.02, "DD-r²SCAN": 4.52, "r²SCAN": 3.49}, "growth_of_its_distance_from_the_valence_band_meV_per_GPa": {"HSE06": 5, "DD-r²SCAN": 6, "r²SCAN": 4}, "growth_of_its_distance_from_the_conduction_band_meV_per_GPa": {"HSE06": 39, "DD-r²SCAN": 38, "r²SCAN": 38}}], "agreement_of_the_methods": "Each of the defect's volumes and slopes has 3 methods. Of the 14 that aren't close to zero, they agree on every sign, and their range is a median 6% of the largest size. They agree on the order of the charges' volumes.", "series_in_HSE06": {"hydrostatic_pressure": {"volume_change_%": [-1.5, 0.0, 1.5], "pressure_GPa": [3.27, 0.0, -3.08], "band_gap_eV": [5.761, 5.623, 5.485], "charge_+2": {"change_in_formation_energy_meV": [129, 0, -124], "the_same_at_the_conduction_band_meV": [406, 0, -400], "mean_distance_from_Ta_to_its_4_nearest_N_Å": [1.93, 1.935, 1.939]}, "charge_+1": {"change_in_formation_energy_meV": [127, 0, -122], "the_same_at_the_conduction_band_meV": [265, 0, -259], "mean_distance_from_Ta_to_its_4_nearest_N_Å": [2.001, 2.007, 2.013]}, "charge_0": {"change_in_formation_energy_meV": [142, 0, -137], "mean_distance_from_Ta_to_its_4_nearest_N_Å": [2.075, 2.083, 2.091]}, "(+2/+1)_above_the_valence_band_eV": [3.33, 3.332, 3.335], "(+1/0)_above_the_valence_band_eV": [4.037, 4.022, 4.007]}, "biaxial_strain_on_(0 0 1)": {"strain_%": [-2.0, -1.0, 0.0, 1.0, 2.0], "stress_GPa": [-10.51, -5.05, 0.0, 4.65, 8.92], "volume_change_per_unit_strain": 1.42, "band_gap_eV": [6.014, 5.84, 5.623, 5.405, 5.189], "rise_of_the_valence_top_beyond_its_mean_slope_meV": [28, -2, 0, -4, -15], "charge_+2": {"change_in_formation_energy_meV": [-1, -29, 0, 9, 0], "the_same_at_the_conduction_band_meV": [782, 406, 0, -426, -867], "mean_distance_from_Ta_to_its_4_nearest_N_Å": [1.923, 1.929, 1.935, 1.941, 1.948]}, "charge_+1": {"change_in_formation_energy_meV": [231, 101, 0, -107, -219], "the_same_at_the_conduction_band_meV": [622, 318, 0, -325, -652], "mean_distance_from_Ta_to_its_4_nearest_N_Å": [1.99, 1.999, 2.007, 2.016, 2.025]}, "charge_0": {"change_in_formation_energy_meV": [474, 235, 0, -228, -447], "mean_distance_from_Ta_to_its_4_nearest_N_Å": [2.064, 2.074, 2.083, 2.093, 2.101]}, "(+2/+1)_above_the_valence_band_eV": [3.564, 3.462, 3.332, 3.216, 3.113], "(+1/0)_above_the_valence_band_eV": [4.266, 4.156, 4.022, 3.901, 3.793]}, "uniaxial_stress_along_[1 0 0]_unless_another_is_named": {"strain_%": [-1.0, 0.0, 1.0], "stress_GPa": [-3.53, 0.0, 3.35], "volume_change_per_unit_strain": 0.51, "band_gap_eV": [5.698, 5.623, 5.544], "charge_+2": {"change_in_formation_energy_meV": [-10, 0, 4], "the_same_at_the_conduction_band_meV": [141, 0, -153], "mean_distance_from_Ta_to_its_4_nearest_N_Å": [1.932, 1.935, 1.937]}, "charge_+1": {"direction": ["[1 0 0]", null, "[1 1 0]"], "change_in_formation_energy_meV": [19, 0, -57], "the_same_at_the_conduction_band_meV": [95, 0, -136], "mean_distance_from_Ta_to_its_4_nearest_N_Å": [2.004, 2.007, 2.01]}, "charge_0": {"change_in_formation_energy_meV": [81, 0, -84], "mean_distance_from_Ta_to_its_4_nearest_N_Å": [2.08, 2.083, 2.087]}, "(+2/+1)_above_the_valence_band_eV": [3.362, 3.332, 3.271], "(+1/0)_above_the_valence_band_eV": [4.084, 4.022, 3.996]}}, "run_times": ["HSE06 relaxation and search for lower states of the perfect supercell, in the DFT code (300 atoms): 30 s on one H100.", "HSE06 relaxation and search for lower states, in the DFT code, 3 runs (300 atoms): 31 to 50 s each on one H200.", "HSE06 relaxations and searches for lower states under strain of the perfect supercell, in the DFT code, 4 runs (300 atoms): 50 to 97 s each on one H200.", "HSE06 relaxations and searches for lower states under strain, in the DFT code, 3 runs (300 atoms): 186 to 317 s each on one H200.", "DD-r²SCAN relaxation and search for lower states of the perfect supercell, in the DFT code (300 atoms): 43 s on one H200.", "DD-r²SCAN relaxation and search for lower states, in the DFT code, 3 runs (300 atoms): 44 to 68 s each on one H200.", "r²SCAN relaxation and search for lower states of the perfect supercell, in the DFT code (300 atoms): 66 s on 16 vCPUs (AMD EPYC).", "r²SCAN relaxation and search for lower states, in the DFT code, 3 runs (300 atoms): 174 to 358 s each on 16 vCPUs (Intel Xeon)."]}